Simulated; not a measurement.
{"property": "nucleation of a metal on a surface: a small cluster, flat against heaped", "metal": "Cu", "atoms": 3, "substrate": "monolayer 1T-HfS₂", "series": ["Cu clusters on monolayer 1T-HfS₂, by the number of atoms", "Clusters of 3 atoms on monolayer 1T-HfS₂, by the metal", "Clusters of 3 Cu atoms, by the substrate"], "slab": "It's one free-standing layer. Its cell has 48 atoms.", "method": "Plane-wave PAW DFT, with a dipole correction, a 2×2 k-mesh and 0.03 eV of Gaussian smearing, from which the energies are extrapolated to none. r²SCAN+rVV10 (cutoff 450 eV) chose the structures. PBEsol (420 eV) and rev-vdW-DF2 (420 eV) relaxed those again wherever they give a value, with no wider search. Each of these has its own lattice constant. In the DFT code each final energy had a search for lower electronic states with collinear spins, which doesn't try every magnetic order. There is no spin–orbit, zero-point or thermal term, and no vibrations were calculated. The free atom is in each method's lowest state, which needn't be the real atom's.", "search": "The learned potentials PET-MAD-S v1.6.0 and PET-OMat-S v1.0.0 (with D3) and a third one relaxed 370 random, grown and altered starts, and any that split or came within 4.3 Å of its periodic image was dropped. r²SCAN+rVV10 at 450 eV on a 1×1 k-mesh shifted off Γ began to relax 17 of their low structures, and went on with 6, of which 3 had the full settings. A potential also chose some of the relaxations' steps, but every structure here ends on DFT's own forces (at most 0.06 eV/Å, or 0.08 in the other relaxed methods).", "definitions": "A cluster is heaped if an atom sits on top of others, or stands over 1.2 Å above one and clearly further from the slab, so an upright one counts. Any other is called flat, and can be tilted, puckered or even three-dimensional. Either may be a saddle. One under which a bond of the slab has parted counts apart, as reacted. Reactions, alloying and defects weren't searched for. But for their difference, the energies are of the lower of flat and heaped, and a positive binding is a gain.", "known_errors": "This method missed our own marks against measurements. In r²SCAN+rVV10, dimers' binding on metals had a median error of 47% (0.09 eV; always guessing the measured median gives 34%), too strong in 6 of 14, with the right sign in 10 of 11 changes over 0.1 eV. Lone atoms' binding, nearly all on metals, had a median error of 26% (0.53 eV; always guessing the measured median gives 15%), too strong in 21 of 26, with the right sign in 48 of 62 changes over 0.1 eV. Whether the flat cluster of six is the lower gave the observed wetting in 50 of 59 pairs, and wrongly said 'wets' in 9 and 'does not wet' in 0, while guessing that metals alone are wetted gets 50. No nitride, silica or passivated face was among these. A search of twice the effort from another seed, on 25 random pairs of this sort, ended over 0.1 eV lower for 8 of 129 structures and as much higher for 1 (by at most 1.2 eV, or 11% of that one's binding against free atoms). It found 6 forms that the first hadn't, and missed 3. With a denser mesh (and a metal one layer thicker) or a wider sheet, the binding per atom of 12 clusters of four against free atoms moved by at most 0.09 eV (2%). Heaped less flat moved by at most 0.11 eV (10% of its mean size), but for one case whose new search missed the lowest heap, by 2.0 eV.", "doubts": ["Some of these results are doubtful; see the notes after them."], "note": "Its flat form's atoms differ in height by 1.0 Å, so that form isn't a level layer.", "energies_eV": {"heaped less flat, for the whole cluster (positive if flat is lower)": {"r²SCAN+rVV10": -0.19, "PBEsol": -0.21}, "binding per atom, against lone adatoms": {"r²SCAN+rVV10": -0.32, "PBEsol": -0.52, "rev-vdW-DF2": -0.26}, "binding of the last atom, against a lone adatom": {"r²SCAN+rVV10": -0.29, "PBEsol": -0.83, "rev-vdW-DF2": -0.15}, "energy per atom over the bulk metal": {"r²SCAN+rVV10": 1.54, "PBEsol": 1.31, "rev-vdW-DF2": 1.27}, "binding per atom, against free atoms": {"r²SCAN+rVV10": 2.6, "PBEsol": 2.76, "rev-vdW-DF2": 2.33}}, "agreement_on_the_sign": {"heaped less flat, for the whole cluster (positive if flat is lower)": "all 2 methods agree", "binding per atom, against lone adatoms": "all 3 methods agree"}, "changes_of_form": ["In rev-vdW-DF2 the flat cluster became heaped."], "structures_in_r²SCAN+rVV10": {"surface_cell_ang": [[14.53, 0.0], [7.27, 12.59]], "flat": {"shape": "planar", "raised_atoms": 0, "distances_between_neighbours_ang": [2.32, 2.32, 2.47], "each_atom's_nearest_in_the_slab_ang": ["S 2.27, S 2.32", "S 2.40", "S 2.23, S 2.25"], "heights_over_the_clean_slab's_highest_atom_but_H_ang": [1.24, 2.22, 1.19], "largest_move_of_a_slab_atom_but_H_ang": 0.16, "bader_charge_e": 0.77, "atoms'_Hirshfeld_moments_muB": [0.0, 0.0, 0.0], "moment_of_the_cell_muB": 0.0, "work_function_eV": 4.81, "binding_within_the_cluster_lifted_off_and_frozen_eV": 3.93, "binding_of_that_frozen_cluster_to_the_slab_eV": 3.68, "distance_to_its_periodic_image_ang": 12.3, "atoms_from_its_middle_ang": ["Cu -1.34 0.25 -0.31", "Cu 0.66 0.91 0.67", "Cu 0.68 -1.17 -0.36"], "nearest_slab_atoms_ang": ["S 2.56 -1.58 -1.47", "S -1.15 -1.68 -1.58", "S -2.84 1.48 -1.49", "S 0.78 1.59 -1.62", "Hf -1.05 0.52 -3.14", "Hf 0.76 -2.69 -2.98"]}, "heaped": {"shape": "planar", "raised_atoms": 1, "distances_between_neighbours_ang": [2.32, 2.34, 2.39], "each_atom's_nearest_in_the_slab_ang": ["S 3.64", "S 2.22, S 2.40, S 2.41", "S 2.23, S 2.55"], "heights_over_the_clean_slab's_highest_atom_but_H_ang": [3.1, 0.97, 1.25], "largest_move_of_a_slab_atom_but_H_ang": 0.17, "bader_charge_e": 0.68, "atoms'_Hirshfeld_moments_muB": [0.0, 0.0, 0.0], "moment_of_the_cell_muB": 0.0, "work_function_eV": 4.72, "binding_within_the_cluster_lifted_off_and_frozen_eV": 3.93, "binding_of_that_frozen_cluster_to_the_slab_eV": 3.87, "distance_to_its_periodic_image_ang": 12.5, "atoms_from_its_middle_ang": ["Cu -0.12 -0.07 1.32", "Cu -0.97 -0.55 -0.80", "Cu 1.10 0.62 -0.52"], "nearest_slab_atoms_ang": ["S -2.73 -1.58 -1.69", "S 2.71 1.56 -1.74", "S -0.88 1.62 -1.82", "S 0.96 -1.57 -1.82", "Hf 0.93 0.54 -3.38", "Hf -2.73 0.55 -3.21", "Hf -0.89 -2.63 -3.21"]}}, "lone_adatom": {"binding_against_the_free_atom_eV": {"r²SCAN+rVV10": 2.92, "PBEsol": 3.28, "rev-vdW-DF2": 2.59}, "in_r²SCAN+rVV10": {"each_atom's_nearest_in_the_slab_ang": ["S 2.20, S 2.20, S 2.20"], "heights_over_the_clean_slab's_highest_atom_but_H_ang": [0.51], "largest_move_of_a_slab_atom_but_H_ang": 0.08, "bader_charge_e": 0.49, "atoms'_Hirshfeld_moments_muB": [0.0], "moment_of_the_cell_muB": 0.0, "work_function_eV": 4.91}}, "free_atom's_unpaired_electrons": {"r²SCAN+rVV10": 1.0, "PBEsol": 1.0, "rev-vdW-DF2": 1.0, "HSE06+D3(BJ)": 1.0}, "bulk_metal_cohesive_energy_eV": {"r²SCAN+rVV10": 4.14, "PBEsol": 4.08, "rev-vdW-DF2": 3.6}, "clean_slab_in_r²SCAN+rVV10": {"band_edges_from_the_vacuum_on_a_3x3_mesh_through_Gamma_eV": [-6.71, -5.08]}, "other_runs": "Those of the lone adatom, the clean slab and the other references are in this pair's record of two atoms, and each smaller cluster's in its own.", "notes_on_the_results": {"doubts": ["The program questioned the state or energy of the lone adatom in HSE06+D3(BJ) (excitonic_instability) and the flat cluster of 2 in HSE06+D3(BJ) (excitonic_instability)."]}, "run_times": ["relaxations with a learned potential, and not DFT, 4 runs (51 atoms): 1 to 13 s each on one shared H100.", "search for a cluster's structures on the learned potential PET-MAD-S v1.6.0 (51 atoms): 155 s on 8 vCPUs (Intel Xeon).", "search for a cluster's structures on the learned potential PET-OMat-S v1.0.0 (51 atoms): 130 s on 8 vCPUs (Intel Xeon).", "r²SCAN+rVV10 points of a first look at a cluster, in the DFT code, 9 runs (51 atoms): 90 to 346 s each on 8 vCPUs (AMD EPYC, AMD EPYC 9755, Intel Xeon).", "r²SCAN+rVV10 points of a first look at a cluster (first steps chosen on PET-MAD-S v1.6.0, corrected to them), in the DFT code, 3 runs (51 atoms): 123 to 274 s each on 8 vCPUs (AMD EPYC, AMD EPYC 9755).", "r²SCAN+rVV10 points of a first look at a cluster (first steps chosen on PET-OMat-S v1.0.0, corrected to them), in the DFT code, 5 runs (51 atoms): 102 to 207 s each on 8 vCPUs (AMD EPYC, AMD EPYC 9755).", "r²SCAN+rVV10 points that relax a cluster (first steps chosen on PET-MAD-S v1.6.0, corrected to them), in the DFT code (51 atoms): 394 s on 8 vCPUs (AMD EPYC).", "r²SCAN+rVV10 points that relax a cluster, in the DFT code (51 atoms): 170 s on 8 vCPUs (AMD EPYC 9755).", "r²SCAN+rVV10 points that relax a cluster (first steps chosen on PET-OMat-S v1.0.0, corrected to them), in the DFT code (51 atoms): 160 s on 8 vCPUs (Intel Xeon).", "r²SCAN+rVV10 points that relax a cluster, with the search for lower states (first steps chosen on PET-OMat-S v1.0.0, corrected to them), in the DFT code, 2 runs (51 atoms): 325 to 675 s each on 16 vCPUs (AMD EPYC, Intel Xeon).", "r²SCAN+rVV10 points that relax a cluster, with the search for lower states (first steps chosen on PET-MAD-S v1.6.0, corrected to them), in the DFT code (51 atoms): 676 s on 16 vCPUs (AMD EPYC 9755).", "PBEsol points that relax a cluster, with the search for lower states (first steps chosen on PET-OMat-S v1.0.0, corrected to them), in the DFT code (51 atoms): 317 s on 16 vCPUs (Intel Xeon).", "rev-vdW-DF2 points that relax a cluster, with the search for lower states (first steps chosen on PET-OMat-S v1.0.0, corrected to them), in the DFT code (51 atoms): 621 s on 16 vCPUs (Intel Xeon).", "r²SCAN+rVV10 single points of a cluster lifted off its slab, with the search for lower states, in the DFT code, 2 runs (3 atoms): 84 to 95 s each on 8 vCPUs (AMD EPYC 9755).", "PBEsol points that relax a cluster, with the search for lower states (first steps chosen on PET-MAD-S v1.6.0, corrected to them), in the DFT code (51 atoms): 147 s on 16 vCPUs (AMD EPYC).", "rev-vdW-DF2 points that relax a cluster, with the search for lower states (first steps chosen on PET-MAD-S v1.6.0, corrected to them), in the DFT code (51 atoms): 217 s on 16 vCPUs (AMD EPYC)."]}